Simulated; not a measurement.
{"formula": "La2CuIn", "space_group": "P4/mmm", "property": "Bader charges", "method": {"name": "r²SCAN, with Bader's analysis of the density", "program": "our DFT code", "known_error": "In our tests on over 100 crystals, our DFT code's and VASP's mean charges of an element differed by 0.01 e in the median, and by about 0.3 e at most, in perchlorates, where our DFT code's match a calculation with all the electrons."}, "notes": ["A Bader charge is not an oxidation state: in a salt it's usually smaller, and in an alloy it also counts how the atoms share the space.", "Our own script averages the atoms' charges, and gives any maximum of the density on a bond between two like atoms of a non-metal or metalloid to those atoms.", "Electrons between the atoms, as in an electride, count as an atom's unless the density has a maximum there."], "caution": "The crystal's structure or ground state is in some doubt; see the notes after the results.", "structure": {"cell": {"a": 3.719, "c": 7.953}, "sites": [["La", "2g", 0, 0, 0.2225], ["Cu", "1c", 0.5, 0.5, 0], ["In", "1d", 0.5, 0.5, 0.5]], "relaxed_in": "r²SCAN", "starting_structure": "a guess, made by putting other elements into a structure that a learned potential had relaxed, and scaling its cell"}, "values": {"mean_charges_e": {"La": 1.17, "Cu": -1.22, "In": -1.13}, "mean_basin_volumes_Å3": {"La": 25.2, "Cu": 25.0, "In": 34.5}}, "ground_state": {"method": "r²SCAN", "program": "our DFT code", "energy_above_hull_meV_per_atom": 65, "magnetic_order": "ferromagnetic", "kind_of_order_is_decided_in_this_method": false}, "notes_on_the_results": {"notes": ["The remaining notes are on the crystal's structure and ground state.", "The magnetic order is undecided, since a rougher run with opposed spins, which are slight within the atomic spheres, ended near or below parallel spins and wasn't followed up. DFT often gives a metal weak moments that the real one lacks, so this one's may not be real."]}, "run_times": {"this_property": ["Our DFT code, r²SCAN single point with Bader charges (4 atoms, 1,960 k-points, spin-polarised): 1.7 min on 4 vCPUs (AMD EPYC)."]}}